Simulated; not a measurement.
{"series": "Adsorption of chlorinating gases on α-cristobalite SiO₂(101) with 4.9 F per nm²", "what_changes": "the gas", "about": "These values are gathered from the members' own records, and the series may have further members that aren't given here. A pair of members is compared in the methods that have both. The methods disagree on it if two put it in opposite orders, each by more than any stated margin, and it's otherwise too close to tell if one is within that margin. Signs are counted likewise. A percentage is null where the mean size is within the margin. Agreement between methods doesn't show that they're right.", "quantities": [{"quantity": "adsorption energy, in eV", "methods_and_checks": ["Plane-wave PAW DFT, with one adsorbate in a periodic slab's cell. A learned potential proposed the poses, r²SCAN+rVV10 relaxed the best, and the other functionals took its lowest structure, which they relaxed again on metals and left as it was elsewhere, so another form may be lower in them. Each value is for the lowest structure found in which the adsorbate stays whole, counted from the clean slab and the free adsorbate, and is negative for binding. A member that reacted in every start, or in effect in its lowest structure, is missing. Reactions weren't searched for and no barrier was calculated, so a member with no remark on a lower product may be only metastable too. Members can also differ in their cell, as each one's coverage shows, and unlike surfaces in their slab's thickness and in how fully they're ended."], "members": [{"member": "HCl", "note": "0.6 per nm²; no bond to the surface; its class is unchecked against measurements", "r²SCAN+rVV10": -0.23, "rev-vdW-DF2": -0.19, "RPBE-D3": -0.2, "HSE06-D3": -0.22, "ωB97M-V": -0.22}, {"member": "Cl2", "note": "0.6 per nm²; no bond to the surface; its class is unchecked against measurements", "r²SCAN+rVV10": -0.28, "rev-vdW-DF2": -0.22, "RPBE-D3": -0.22, "HSE06-D3": -0.26, "ωB97M-V": -0.27}, {"member": "BCl3", "note": "0.6 per nm²; no bond to the surface; its class is unchecked against measurements", "r²SCAN+rVV10": -0.35, "rev-vdW-DF2": -0.28, "RPBE-D3": -0.29, "HSE06-D3": -0.37, "ωB97M-V": -0.36}], "agreement": {"margin": 0.05, "all methods": {"on_each_member's_sign": {"agree": 3, "disagree": 0}, "on_each_pair's_order": {"agree": 2, "disagree": 0, "too_close_to_tell": 1}}, "rev-vdW-DF2 against r²SCAN+rVV10": {"on_each_member's_sign": {"agree": 3, "disagree": 0}, "on_each_pair's_order": {"agree": 2, "disagree": 0, "too_close_to_tell": 1}, "mean_difference": 0.0567, "mean_absolute_difference_as_percent_of_the_mean_size": 19.8, "mean_absolute_difference_in_changes_between_members_as_percent_of_their_mean_size": 25.0}, "RPBE-D3 against r²SCAN+rVV10": {"on_each_member's_sign": {"agree": 3, "disagree": 0}, "on_each_pair's_order": {"agree": 2, "disagree": 0, "too_close_to_tell": 1}, "mean_difference": 0.05, "mean_absolute_difference_as_percent_of_the_mean_size": 17.4, "mean_absolute_difference_in_changes_between_members_as_percent_of_their_mean_size": 25.0}, "HSE06-D3 against r²SCAN+rVV10": {"on_each_member's_sign": {"agree": 3, "disagree": 0}, "on_each_pair's_order": {"agree": 2, "disagree": 0, "too_close_to_tell": 1}, "mean_difference": 0.00333, "mean_absolute_difference_as_percent_of_the_mean_size": 5.8, "mean_absolute_difference_in_changes_between_members_as_percent_of_their_mean_size": 33.3}, "ωB97M-V against r²SCAN+rVV10": {"on_each_member's_sign": {"agree": 3, "disagree": 0}, "on_each_pair's_order": {"agree": 2, "disagree": 0, "too_close_to_tell": 1}, "mean_difference": 0.00333, "mean_absolute_difference_as_percent_of_the_mean_size": 3.5, "mean_absolute_difference_in_changes_between_members_as_percent_of_their_mean_size": 16.7}}}]}